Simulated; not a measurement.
{"formula": "Y2Ni4InSn3", "space_group": "P-4m2", "property": "plasma frequency and Fermi velocity", "method": {"name": "r²SCAN", "program": "The DFT code and BoltzTraP2 26.3.1", "known_error": "In our tests on 28 metals, its plasma frequencies missed the measured ones by 13% in the median and were mostly too high, most of all in the magnets Fe and FeSn, at 1.7 and 2.6 times the measured."}, "notes": ["BoltzTraP2 interpolated the bands from 660 irreducible k-points. The sums over the Fermi surface are at 300 K, without spin–orbit coupling. The plasma frequency is Drude's, unscreened. All electrons are taken to have one mean free path λ, which isn't calculated. Correlations that make electrons heavier are left out."], "values": {"plasma_frequency_eV": 4.59, "rms_fermi_velocity_1e5_m_per_s": 5.13, "resistivity_times_mean_free_path_1e-16_ohm_m2": 12.6, "lowest_plasma_frequency_eV": 4.07, "highest_plasma_frequency_eV": 4.82, "resistivity_times_mean_free_path_along_best_axis_1e-16_ohm_m2": 11.1, "resistivity_times_mean_free_path_along_worst_axis_1e-16_ohm_m2": 17.2}, "structure": {"cell": {"a": 4.328, "c": 10.182}, "sites": [["Y", "2g", 0, 0.5, 0.2385], ["Ni", "1a", 0, 0, 0], ["Ni", "1b", 0.5, 0.5, 0], ["Ni", "2g", 0, 0.5, 0.6339], ["In", "1c", 0.5, 0.5, 0.5], ["Sn", "1d", 0, 0, 0.5], ["Sn", "2g", 0, 0.5, 0.8739]], "relaxed_in": "r²SCAN", "starting_structure": "a guess, made by putting other elements into a known structure and scaling its cell"}, "ground_state": {"method": "r²SCAN", "program": "dft", "energy_above_hull_meV_per_atom": 35, "magnetic_order": "none"}, "notes_on_the_results": {"notes": ["The plasma frequency is 4.82 eV in the ab plane and 4.07 along c, with a root mean square of 4.59. On their own k-mesh, these sums have 0.58 states per eV and atom at the Fermi level.", "The resistivity times λ is 11.1 × 10⁻¹⁶ Ω m² in the ab plane and 17.2 along c, with a harmonic mean of 12.6."]}, "run_times": {"this_property": ["r²SCAN single point with band energies (10 atoms, 256 k-points, bands at 50 k-points): 34 s on 4 vCPUs (AMD EPYC).", "r²SCAN single point with band energies, 6 runs (10 atoms, 256 k-points): from 12 s (bands at 126 k-points) to 32 s (bands at 320 k-points) on 16 vCPUs (AMD EPYC), summing to 2.6 min.", "BoltzTraP2, band interpolation and Boltzmann transport, 4 runs (10 atoms, 8 bands): from 5 s (50 irreducible k-points) to 8 s (660 irreducible k-points) on 4 vCPUs (AMD EPYC), summing to 25 s.", "Together these used 46 vCPU-minutes."]}}